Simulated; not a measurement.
{"property": "local vibrational modes of a defect", "host": "wurtzite ZnO", "formula": "ZnO", "defect": "Na on a site of Zn paired with Si on a site of Zn", "symbol": "Na_Zn–Si_Zn", "charge": "+1", "space_group_of_the_host": "P6_3mc", "series": ["Local modes of Si on a site of Zn paired with another defect, in wurtzite ZnO", "Local modes of Na_Zn–Si_Zn in wurtzite ZnO, by charge", "Local modes of Na_Zn–Si_Zn(+1) across hosts"], "method": "Every value is calculated by DFT, and not measured, in the plane-wave PAW program VASP 6.6.1, and is in the meta-GGA r²SCAN unless it's under another method's name. The cell has 72 sites, on the lattice of r²SCAN in our DFT code, with one mean-value k-point, a cutoff of 500 eV and the PAW files Na_pv, O_GW_new, Si and Zn_GW. Its charge has a uniform background, and its forces no correction for that. Each run began with a rough one in PBEsol, from neutral atoms, whose mismatch in charge can set off a BRMIX warning there. The form and spin that it starts from were the lowest at this charge in HSE06, in a search of many sites, shapes and spins in our DFT code, on an earlier build, in which this charge is stable for some Fermi levels. That leaves out states whose carrier spreads into the host's bands. Such a search misses a lower form in about 4% of cases. r²SCAN relaxed that start, and moved the light atom (Si#1) by ±0.02 Å along three axes. The other force constants began as the perfect supercell's in r²SCAN, with guessed springs for new bonds. Those that a local mode needs were then calculated, by further moves along it, until at least 95% of it lay along calculated moves. That analysis is by our own code. To compare methods, the screened hybrid HSE06 and the GGAs PBEsol and RPBE were each set to relax the defect in that cell, and to move it there along the highest of those modes, up to three (only the highest of a degenerate set), allowing for a small change in their shape. All keep that one lattice. Each method's own would change its values. There is no dispersion term, spin–orbit coupling, temperature or zero-point expansion of the lattice.", "lab_check": "For modes of heavier atoms, r²SCAN passed a check against 45 measured lines in semiconductors, with none in an oxide. It found no mode for one. Its harmonic values of the rest were 2.0% off on average and 9% at worst, and its changes between defects in one host were 8% off, with the right sign in 269 of the 270 that were over 3%. HSE06 was about 2% off, and PBEsol and RPBE 3 to 4% too low. Over both H and heavier atoms, 45 isotope shifts were 4.6% off. Most of the measured lines were read in abstracts, reviews and tables, and no mode in a gap of the host's bands was among them.", "known_error": "In 95 defects in oxides, nitrides and other crystals with wide gaps, a cell of about twice this size changed local modes by 0.5% on average and 2.6% at most, but for one that relaxed otherwise. A 2×2×2 k-mesh changed those of about 120 defects by 0.2% on average and 3% at most. Harder PAW files at 950 eV changed 115 defects' modes by 0.5% on average and 7% at most. Moving every atom changed three defects' by at most 0.2%. A mode near a band's edge can count as local in one cell and not in another, and one can be missed if it's weakly localised, above all in a gap, or if it lies mostly on a displaced neighbour. Under 1,000 cm⁻¹ HSE06's values, which come from its forces, are now and then rough. ", "definitions": "A local mode here lies outside the perfect crystal's phonon bands (over 1% above their top, or in a gap and 2.5% clear of them), and has at least 30% of its kinetic energy on the light atoms and their neighbours. The defect's other atoms may have modes of their own, which are given apart, and only where they were calculated and lie over 2% above the bands. The point group is that of the atoms within about 3 Å of the defect, to 0.05 Å. Modes that it makes degenerate are given as one, at their mean, since the cell's shape and its k-points can split them, and can lower the point group too. Wavenumbers are harmonic unless they're called anharmonic, and are for each element's commonest isotope. Whether a mode shows in infrared absorption or Raman scattering isn't calculated. A light atom's force constants and own wavenumbers are with every other atom held, along its three principal axes, and aren't lines of a spectrum. Its quartiles are those of the wavenumbers among which its kinetic energy along that axis is shared once all atoms move. Inside the host's bands these are rough, since they rest mostly on the perfect crystal's force constants, and are no sharp lines. A small v is a vacancy.", "structure_in_r²SCAN": {"shape": "One Na lies on a 4-fold site of Zn, with 4 O at 2.17 to 2.26 Å. One Si lies on a 4-fold site of Zn, with 4 O at 1.63 to 1.67 Å. Those two atoms are 3.29 Å apart.", "point_group": "C1", "atoms_Å": {"Si#1": "0.000 0.000 0.000", "O#2": "-1.265 -0.851 -0.588", "O#3": "-0.029 1.579 -0.527", "O#4": "1.398 -0.744 -0.517", "O#5": "-0.029 0.018 1.667", "Na#6": "-3.291 -0.006 -0.049"}, "largest_force_left_eV/Å": 0.006}, "electrons_in_r²SCAN": {"net_spin_μB": 0, "least_gap_within_one_spin_at_the_k_point_eV": 2.31, "energies_of_other_net_spins_above_it_unrelaxed_eV": {"2 μB": 2.3}}, "top_of_the_host's_phonon_bands_in_r²SCAN": "584 cm⁻¹, from the force constants of a perfect cell of 140 sites. Those lack the long-range field of the longest longitudinal optical waves, which may lie higher, or in a gap. Without that field a gap among the optical bands can also close, and a mode in it then isn't listed.", "local_modes": [{"r²SCAN_wavenumber_cm⁻¹": 898, "degeneracy": 1, "lies": "54% above the host's phonon bands", "motion": "It mainly stretches O#2–Si#1.", "shares_of_its_kinetic_energy": {"O#2": 0.54, "Si#1": 0.42}, "moves_for_a_longest_of_1": {"Si#1": "0.49 0.39 0.24", "O#2": "-0.78 -0.52 -0.34", "O#3": "-0.02 -0.16 0.04", "O#4": "-0.07 0.01 0.01", "O#5": "-0.02 -0.02 -0.13"}, "changes_of_bonds_with_those_moves": {"Si#1–O#2": 1.67, "Si#1–O#3": -0.45, "Si#1–O#4": -0.24, "Si#1–O#5": -0.36}, "direction_of_Si#1's_move": "69° from the c axis", "isotopes_in_r²SCAN": [{"change": "³⁰Si in place of ²⁸Si at Si#1", "wavenumber_cm⁻¹": 885, "shift_cm⁻¹": -12.5}, {"change": "¹⁸O in place of ¹⁶O at O#2", "wavenumber_cm⁻¹": 872, "shift_cm⁻¹": -25.5}], "by_method_cm⁻¹": {"r²SCAN": 898, "HSE06": 914, "PBEsol": 872, "RPBE": 895}, "methods'_range_as_%_of_their_mean": 4.6}, {"r²SCAN_wavenumber_cm⁻¹": 826, "degeneracy": 1, "lies": "42% above the host's phonon bands", "shares_of_its_kinetic_energy": {"Si#1": 0.44, "O#4": 0.36, "O#3": 0.15}, "moves_for_a_longest_of_1": {"Si#1": "-0.55 0.61 0.15", "O#2": "0.07 0.01 0.03", "O#3": "0.03 -0.62 0.20", "O#4": "0.85 -0.43 -0.30", "O#5": "0.04 -0.04 -0.19"}, "changes_of_bonds_with_those_moves": {"Si#1–O#2": -0.12, "Si#1–O#3": -1.2, "Si#1–O#4": 1.78, "Si#1–O#5": -0.36}, "direction_of_Si#1's_move": "80° from the c axis", "isotopes_in_r²SCAN": [{"change": "³⁰Si in place of ²⁸Si at Si#1", "wavenumber_cm⁻¹": 814, "shift_cm⁻¹": -12.1}, {"change": "¹⁸O in place of ¹⁶O at O#4", "wavenumber_cm⁻¹": 810, "shift_cm⁻¹": -15.8}], "by_method_cm⁻¹": {"r²SCAN": 826, "HSE06": 843, "PBEsol": 800, "RPBE": 821}, "methods'_range_as_%_of_their_mean": 5.2}, {"r²SCAN_wavenumber_cm⁻¹": 816, "degeneracy": 1, "lies": "40% above the host's phonon bands", "shares_of_its_kinetic_energy": {"Si#1": 0.44, "O#5": 0.3, "O#3": 0.19, "O#4": 0.04}, "moves_for_a_longest_of_1": {"Si#1": "0.15 0.35 -0.84", "O#2": "0.04 0.00 0.06", "O#3": "-0.01 -0.74 0.30", "O#4": "-0.29 0.12 0.14", "O#5": "-0.02 -0.01 1.00"}, "changes_of_bonds_with_those_moves": {"Si#1–O#3": -1.4, "Si#1–O#4": -0.57, "Si#1–O#5": 1.83}, "direction_of_Si#1's_move": "25° from the c axis", "isotopes_in_r²SCAN": [{"change": "³⁰Si in place of ²⁸Si at Si#1", "wavenumber_cm⁻¹": 804, "shift_cm⁻¹": -12.0}], "by_method_cm⁻¹": {"r²SCAN": 816, "HSE06": 832, "PBEsol": 790, "RPBE": 811}, "methods'_range_as_%_of_their_mean": 5.1}, {"r²SCAN_wavenumber_cm⁻¹": 778, "degeneracy": 1, "lies": "33% above the host's phonon bands", "motion": "It's mostly a motion of other atoms, with under a tenth of its kinetic energy on Si#1.", "shares_of_its_kinetic_energy": {"O#5": 0.32, "O#3": 0.28, "O#4": 0.24, "O#2": 0.12, "Si#1": 0.03}, "moves_for_a_longest_of_1": {"Si#1": "-0.14 -0.13 -0.13", "O#2": "-0.48 -0.33 -0.22", "O#3": "0.02 0.88 -0.30", "O#4": "0.76 -0.36 -0.25", "O#5": "0.01 0.03 1.00"}, "changes_of_bonds_with_those_moves": {"Si#1–O#2": 0.4, "Si#1–O#3": 1.01, "Si#1–O#4": 0.9, "Si#1–O#5": 1.13}, "isotopes_in_r²SCAN": [{"change": "³⁰Si in place of ²⁸Si at Si#1", "wavenumber_cm⁻¹": 777, "shift_cm⁻¹": -0.9}]}], "light_atoms_in_r²SCAN": [{"atom": "Si#1", "neighbours_Å": {"O#2": 1.633, "O#3": 1.665, "O#4": 1.666, "O#5": 1.667}, "principal_axes": [{"axis": "-0.69 -0.63 -0.36", "force_constant_eV/Å²": 43.9, "own_wavenumber_cm⁻¹": 653, "quartiles_cm⁻¹": [270, 520, 900]}, {"axis": "-0.68 0.74 0.00", "force_constant_eV/Å²": 38.3, "own_wavenumber_cm⁻¹": 610, "quartiles_cm⁻¹": [260, 520, 830]}, {"axis": "-0.26 -0.25 0.93", "force_constant_eV/Å²": 37.5, "own_wavenumber_cm⁻¹": 604, "quartiles_cm⁻¹": [260, 510, 820]}]}], "bonds_by_method_Å": {"mean from Si#1 to O#2, O#3, O#4 and O#5": {"r²SCAN": 1.658, "HSE06": 1.653, "PBEsol": 1.67, "RPBE": 1.663}}, "host_crystal": {"primitive_cell_Å": ["3.2354 0.0000 0.0000", "-1.6177 2.8020 0.0000", "0.0000 0.0000 5.2115"], "supercell_matrices": {"72 sites": [[-1, -3, -1], [1, 3, -1], [3, 0, -1]]}}, "run_times": ["r²SCAN relaxation, force constants and local modes, in VASP, in the small cell (72 atoms): 6,777 s on 16 vCPUs (Intel Xeon).", "HSE06 relaxation and displacements, in VASP, in the small cell (72 atoms): 2,967 s on 32 vCPUs (Intel Xeon).", "PBEsol relaxation and displacements, in VASP, in the small cell (72 atoms): 648 s on 16 vCPUs (Intel Xeon).", "RPBE relaxation and displacements, in VASP, in the small cell (72 atoms): 989 s on 16 vCPUs (AMD EPYC).", "r²SCAN single point at another spin, in VASP, in the small cell (72 atoms): 194 s on 16 vCPUs (AMD EPYC)."]}